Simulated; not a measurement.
{"series": "Reactions of Ti(CH3CH(CH3)O)4 in the gas: exchange at Ti–CH3CH(CH3)O", "what_changes": "the other molecule", "about": "These values are gathered from the members' own records, and the series may have further members that aren't given here. A pair of members is compared in the methods that have both. The methods disagree on it if two put it in opposite orders, each by more than any stated margin, and it's otherwise too close to tell if one is within that margin. Signs are counted likewise. A percentage is null where the mean size is within the margin. Agreement between methods doesn't show that they're right.", "quantities": [{"quantity": "the reaction's enthalpy at 298 K, in kJ/mol", "methods_and_checks": ["Single points in def2-TZVPD in PySCF, on ωB97X-D3(BJ) structures (or in a few cases ωB97X-V's) that the learned potential OrbMol-v2 proposed, with harmonic thermal terms. Each is one reaction of free molecules in the gas, which was listed by rule, and the pair may react faster in another way. Against measurements on small molecules, ωB97M-V missed three of our five marks. Its reaction enthalpies are off by 7 kJ/mol on average (8%) in 27 cases with no transition metal, which passed, and by 20 (24%) in 14 with one, which missed. Its 16 rates of abstraction are off threefold on average, which passed. Its 12 other rates are off twentyfold, and their changes between like cases by 106%, which missed. The worst are its only two of transition metals: Ti(NMe2)4 with NH3 is ten million times too slow, for no known reason, and Fe(CO)4 with H2, which changes spin, 20,000 times too fast. Its 20 activation energies are off by 7 kJ/mol (42%), which missed. In that order CCSD(T), which lacks that Ti case, is off by 6%, 16%, elevenfold, eightfold and 21%. Four more cases have no calculated rate. Nearly all the rates are of silanes and germanes, and none is of Mo, W, Ru, Rh or Ir, nor of an exchange between centres, a silylation, an addition to an oxo or a transfer of O."], "members": [{"member": "Ti(CH3CH(CH3)O)4 + Al(CH3)3 → Ti(CH3CH(CH3)O)3(CH3) + Al(CH3CH(CH3)O)(CH3)2", "note": "Its own record has doubts.", "ωB97M-V": 8.1, "PW6B95-D3(BJ)": 13.2, "PBE0-D3(BJ)": 13.9, "r²SCAN-D4": 14.5}, {"member": "Ti(CH3CH(CH3)O)4 + AlH3 → TiH(CH3CH(CH3)O)3 + AlH2(CH3CH(CH3)O)", "note": "Its own record has doubts.", "ωB97M-V": 6.5, "PW6B95-D3(BJ)": 13.3, "PBE0-D3(BJ)": 14.9, "r²SCAN-D4": 16.4}, {"member": "Ti(CH3CH(CH3)O)4 + BH3 → TiH(CH3CH(CH3)O)3 + BH2OCH(CH3)2", "ωB97M-V": -12.2, "PW6B95-D3(BJ)": -8.7, "PBE0-D3(BJ)": -8.0, "r²SCAN-D4": -1.0}, {"member": "Ti(CH3CH(CH3)O)4 + CH3OH → Ti(CH3CH(CH3)O)3(CH3O) + CH3CH(CH3)OH", "ωB97M-V": 4.8, "PW6B95-D3(BJ)": 4.8, "PBE0-D3(BJ)": 4.7, "r²SCAN-D4": 2.8}, {"member": "Ti(CH3CH(CH3)O)4 + HCOOH → Ti(CH3CH(CH3)O)3(HCOO) + CH3CH(CH3)OH", "note": "Its own record has doubts.", "ωB97M-V": -6.8, "PW6B95-D3(BJ)": -5.3, "PBE0-D3(BJ)": -2.8, "r²SCAN-D4": -9.0}, {"member": "Ti(CH3CH(CH3)O)4 + HCl → Ti(CH3CH(CH3)O)3Cl + CH3CH(CH3)OH", "note": "Its own record has doubts.", "ωB97M-V": -27.0, "PW6B95-D3(BJ)": -27.2, "PBE0-D3(BJ)": -31.4, "r²SCAN-D4": -30.6}, {"member": "Ti(CH3CH(CH3)O)4 + HI → Ti(CH3CH(CH3)O)3I + CH3CH(CH3)OH", "note": "Its own record has doubts.", "ωB97M-V": -19.4, "PW6B95-D3(BJ)": -22.4, "PBE0-D3(BJ)": -28.0, "r²SCAN-D4": -23.1}, {"member": "Ti(CH3CH(CH3)O)4 + N2H4 → Ti(CH3CH(CH3)O)3(NH2NH) + CH3CH(CH3)OH", "ωB97M-V": 44.4, "PW6B95-D3(BJ)": 45.0, "PBE0-D3(BJ)": 45.1, "r²SCAN-D4": 43.8}, {"member": "Ti(CH3CH(CH3)O)4 + Si2H6 → Ti(CH3CH(CH3)O)3(SiH3) + SiH3OCH(CH3)2", "ωB97M-V": 43.4, "PW6B95-D3(BJ)": 50.2, "PBE0-D3(BJ)": 54.8, "r²SCAN-D4": 59.4}, {"member": "Ti(CH3CH(CH3)O)4 + Si2H6 → TiH(CH3CH(CH3)O)3 + CH3CH(CH3)OSiH2SiH3", "ωB97M-V": 65.0, "PW6B95-D3(BJ)": 73.0, "PBE0-D3(BJ)": 74.5, "r²SCAN-D4": 79.7}, {"member": "Ti(CH3CH(CH3)O)4 + SiH2Cl2 → Ti(CH3CH(CH3)O)3Cl + SiH2ClOCH(CH3)2", "note": "Its own record has doubts.", "ωB97M-V": -44.8, "PW6B95-D3(BJ)": -42.5, "PBE0-D3(BJ)": -43.1, "r²SCAN-D4": -46.7}, {"member": "Ti(CH3CH(CH3)O)4 + SiH4 → Ti(CH3CH(CH3)O)3(SiH3) + CH3CH(CH3)OH", "ωB97M-V": 137.2, "PW6B95-D3(BJ)": 136.0, "PBE0-D3(BJ)": 128.0, "r²SCAN-D4": 144.5}], "agreement": {"margin": 4.0, "all methods": {"on_each_member's_sign": {"agree": 9, "disagree": 0, "too_close_to_tell": 3}, "on_each_pair's_order": {"agree": 59, "disagree": 1, "too_close_to_tell": 6}}, "PW6B95-D3(BJ) against ωB97M-V": {"on_each_member's_sign": {"agree": 12, "disagree": 0}, "on_each_pair's_order": {"agree": 61, "disagree": 0, "too_close_to_tell": 5}, "mean_difference": 2.52, "mean_absolute_difference_as_percent_of_the_mean_size": 9.3, "mean_absolute_difference_in_changes_between_members_as_percent_of_their_mean_size": 7.7}, "PBE0-D3(BJ) against ωB97M-V": {"on_each_member's_sign": {"agree": 11, "disagree": 0, "too_close_to_tell": 1}, "on_each_pair's_order": {"agree": 61, "disagree": 0, "too_close_to_tell": 5}, "mean_difference": 1.95, "mean_absolute_difference_as_percent_of_the_mean_size": 16.2, "mean_absolute_difference_in_changes_between_members_as_percent_of_their_mean_size": 14.5}, "r²SCAN-D4 against ωB97M-V": {"on_each_member's_sign": {"agree": 10, "disagree": 0, "too_close_to_tell": 2}, "on_each_pair's_order": {"agree": 60, "disagree": 1, "too_close_to_tell": 5}, "mean_difference": 4.29, "mean_absolute_difference_as_percent_of_the_mean_size": 18.9, "mean_absolute_difference_in_changes_between_members_as_percent_of_their_mean_size": 15.8}}}, {"quantity": "the enthalpy of the fastest path's highest saddle over the free reactants at 298 K, in kJ/mol", "methods_and_checks": ["Single points in def2-TZVPD in PySCF, on ωB97X-D3(BJ) structures (or in a few cases ωB97X-V's) that the learned potential OrbMol-v2 proposed, with harmonic thermal terms. Each is one reaction of free molecules in the gas, which was listed by rule, and the pair may react faster in another way. Against measurements on small molecules, ωB97M-V missed three of our five marks. Its reaction enthalpies are off by 7 kJ/mol on average (8%) in 27 cases with no transition metal, which passed, and by 20 (24%) in 14 with one, which missed. Its 16 rates of abstraction are off threefold on average, which passed. Its 12 other rates are off twentyfold, and their changes between like cases by 106%, which missed. The worst are its only two of transition metals: Ti(NMe2)4 with NH3 is ten million times too slow, for no known reason, and Fe(CO)4 with H2, which changes spin, 20,000 times too fast. Its 20 activation energies are off by 7 kJ/mol (42%), which missed. In that order CCSD(T), which lacks that Ti case, is off by 6%, 16%, elevenfold, eightfold and 21%. Four more cases have no calculated rate. Nearly all the rates are of silanes and germanes, and none is of Mo, W, Ru, Rh or Ir, nor of an exchange between centres, a silylation, an addition to an oxo or a transfer of O."], "members": [{"member": "Ti(CH3CH(CH3)O)4 + CH3OH → Ti(CH3CH(CH3)O)3(CH3O) + CH3CH(CH3)OH", "ωB97M-V": 1.9, "PW6B95-D3(BJ)": 9.3, "PBE0-D3(BJ)": 0.4, "r²SCAN-D4": -9.0}, {"member": "Ti(CH3CH(CH3)O)4 + HCOOH → Ti(CH3CH(CH3)O)3(HCOO) + CH3CH(CH3)OH", "note": "Its own record has doubts.", "ωB97M-V": -69.2, "PW6B95-D3(BJ)": -61.5, "PBE0-D3(BJ)": -68.7, "r²SCAN-D4": -80.6}, {"member": "Ti(CH3CH(CH3)O)4 + HCl → Ti(CH3CH(CH3)O)3Cl + CH3CH(CH3)OH", "note": "Its own record has doubts.", "ωB97M-V": -30.5, "PW6B95-D3(BJ)": -28.0, "PBE0-D3(BJ)": -39.0, "r²SCAN-D4": -42.4}, {"member": "Ti(CH3CH(CH3)O)4 + N2H4 → Ti(CH3CH(CH3)O)3(NH2NH) + CH3CH(CH3)OH", "ωB97M-V": 29.9, "PW6B95-D3(BJ)": 35.9, "PBE0-D3(BJ)": 28.2, "r²SCAN-D4": 18.4}, {"member": "Ti(CH3CH(CH3)O)4 + Si2H6 → Ti(CH3CH(CH3)O)3(SiH3) + SiH3OCH(CH3)2", "ωB97M-V": 91.7, "PW6B95-D3(BJ)": 76.4, "PBE0-D3(BJ)": 86.8, "r²SCAN-D4": 87.9}, {"member": "Ti(CH3CH(CH3)O)4 + Si2H6 → TiH(CH3CH(CH3)O)3 + CH3CH(CH3)OSiH2SiH3", "ωB97M-V": 41.9, "PW6B95-D3(BJ)": 36.3, "PBE0-D3(BJ)": 38.1, "r²SCAN-D4": 43.8}, {"member": "Ti(CH3CH(CH3)O)4 + SiH2Cl2 → Ti(CH3CH(CH3)O)3Cl + SiH2ClOCH(CH3)2", "note": "Its own record has doubts.", "ωB97M-V": -3.7, "PW6B95-D3(BJ)": -5.0, "PBE0-D3(BJ)": -0.2, "r²SCAN-D4": -1.8}, {"member": "Ti(CH3CH(CH3)O)4 + SiH4 → Ti(CH3CH(CH3)O)3(SiH3) + CH3CH(CH3)OH", "ωB97M-V": 158.9, "PW6B95-D3(BJ)": 151.7, "PBE0-D3(BJ)": 139.7, "r²SCAN-D4": 142.0}], "agreement": {"margin": 4.0, "all methods": {"on_each_member's_sign": {"agree": 6, "disagree": 1, "too_close_to_tell": 1}, "on_each_pair's_order": {"agree": 26, "disagree": 1, "too_close_to_tell": 1}}, "PW6B95-D3(BJ) against ωB97M-V": {"on_each_member's_sign": {"agree": 6, "disagree": 0, "too_close_to_tell": 2}, "on_each_pair's_order": {"agree": 27, "disagree": 0, "too_close_to_tell": 1}, "mean_difference": -0.725, "mean_absolute_difference_as_percent_of_the_mean_size": 12.4, "mean_absolute_difference_in_changes_between_members_as_percent_of_their_mean_size": 11.5}, "PBE0-D3(BJ) against ωB97M-V": {"on_each_member's_sign": {"agree": 6, "disagree": 0, "too_close_to_tell": 2}, "on_each_pair's_order": {"agree": 27, "disagree": 0, "too_close_to_tell": 1}, "mean_difference": -4.45, "mean_absolute_difference_as_percent_of_the_mean_size": 10.2, "mean_absolute_difference_in_changes_between_members_as_percent_of_their_mean_size": 9.1}, "r²SCAN-D4 against ωB97M-V": {"on_each_member's_sign": {"agree": 6, "disagree": 0, "too_close_to_tell": 2}, "on_each_pair's_order": {"agree": 27, "disagree": 1}, "mean_difference": -7.82, "mean_absolute_difference_as_percent_of_the_mean_size": 16.4, "mean_absolute_difference_in_changes_between_members_as_percent_of_their_mean_size": 9.4}}}]}